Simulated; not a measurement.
{"material": "P-3m1 CaMg₂N₂(0001) on R3m InSe(0001)", "family": "junctions of semiconductors and insulators", "design": {"substrate": "InSe R3m", "film": "CaMg2N2", "fit": 1}, "method": "One abrupt interface between two stoichiometric slabs in vacuum, at 0 K, with the film strained to the substrate. Indices are on the axes of each space group's standard setting. Each crystal was relaxed beforehand in r²SCAN+rVV10 in VASP. The learned potential PET-MAD ranked its faces and endings, and with D3 chose the arrangement, and but for magnetic metals and some other magnets set the film's thinning and inner displacements and each slab's far face, which DFT holds as they are. r²SCAN+rVV10 in our DFT code (PAW, 480 eV, dipole correction) relaxed up to 6 Å on each side of the interface, and the same atoms of each slab alone, for up to three pairs of endings. The values are those of the pair with the highest work of separation less the cost of its two cuts, which is the potential's less what the bare slabs gain in DFT. Band edges are those of the unstrained bulk crystals in HSE06, plus any spin–orbit shift from r²SCAN in VASP, lined up by the atoms' potentials in each slab's middle, and followed to the interface along any field there.", "check_against_measurements": {"summary": "The valence offsets were compared with published measurements on 103 pairs, whatever face was measured, and the conduction offsets on 40, many of them derived from measured gaps. They were 0.91 and 0.93 eV off (root mean square). Half of the valence offsets were within 0.38 eV, but 19 missed by over 1 eV, and the worst by 3.9 eV. Sorted afterwards, those with a face that is said to be made neutral by a partly filled plane, or with a warning of a field, did no better than predicting no change, and those with a gap of over 6 eV were about 1.2 eV off. The work and the dipole are unchecked. About a fifth of the library was added after this comparison: most of its magnets, ordered alloys and semimetals, every crystal of over 24 atoms, and those with Pr, Nd or a noble gas.", "properties": {"valence offset": {"bar": "missed, with a mean error in a change of 0.92 eV, against a bar of 0.35 and 1.76 for predicting no change", "least_change_taken_as_resolved": "0.95 eV"}, "conduction offset": {"bar": "missed, with a mean error in a change of 0.70 eV, against a bar of 0.35 and 1.42 for predicting no change", "least_change_taken_as_resolved": "0.95 eV"}}}, "known_limit": "Our DFT code often warns that a k-mesh, which is shifted off Γ, lacks the crystal's symmetry. For 107 bulk crystals with that warning, the HSE06 gaps were within 0.1 eV of VASP's. Its effect on the slabs is untested.", "warnings": ["Nothing tests how far the two crystals would react in time, or whether this interface could be grown. Other faces, endings or oxygen contents can give very different values."], "caution": "Some of these results are doubtful; see the notes after them.", "substrate": {"formula": "InSe", "space_group": "R3m", "lattice_lengths_A": [4.022, 4.022, 25.297], "face": "(0001)", "cells_in_the_ending": 1, "outer_planes_before_relaxing": "Se, In at 1.3 Å", "on_the_relaxed_bare_face": "each element's outermost atom lies at a depth of 0.0 Å for Se and 1.3 Å for In", "hse06_gap_eV": 1.12, "r2scan_rvv10_gap_without_spin_orbit_coupling_eV": 0.8, "spin_orbit_coupling_included": true, "bare_ionisation_energy_eV": 5.68, "bare_electron_affinity_eV": 4.55}, "film": {"formula": "CaMg2N2", "space_group": "P-3m1", "lattice_lengths_A": [3.523, 3.523, 6.041], "face": "(0001)", "cells_in_the_ending": 1, "outer_planes_before_relaxing": "Mg, N at 0.6 Å, Ca at 2.2 Å", "on_the_relaxed_bare_face": "each element's outermost atom lies at a depth of 0.0 Å for Mg, 0.6 Å for N and 2.2 Å for Ca", "note": "The lattice lengths are the unstrained crystal's, and the bare levels the strained film's.", "hse06_gap_eV": 3.31, "r2scan_rvv10_gap_without_spin_orbit_coupling_eV": 2.78, "spin_orbit_coupling_included": false, "bare_ionisation_energy_eV": 3.66, "bare_electron_affinity_eV": 0.35}, "fit": "4 cells of CaMg₂N₂(0001) on 3 of InSe(0001), with [2-1-10] along [10-10], in 42.0 Å² and 96 atoms; the film is strained by −1.1% and −1.1% in the plane and +0.9% along its normal", "values": {"valence_offset_eV": 1.09, "conduction_offset_eV": 3.27, "work_of_separation_J_per_m2": 0.41, "shortest_distance_across_A": 2.97, "interface_dipole_eV": -0.93, "alignment": "staggered (type II), with the lower conduction edge in InSe and the higher valence edge in CaMg₂N₂"}, "standard_errors": {"valence_offset_eV": 0.2, "conduction_offset_eV": 0.2, "interface_dipole_eV": 0.2}, "definitions": {"valence_offset_eV": "The film's valence edge less the substrate's.", "conduction_offset_eV": "The film's conduction edge less the substrate's.", "work_of_separation_J_per_m2": "The energy to part the interface into two relaxed slabs, with the film still strained.", "shortest_distance_across_A": "The shortest distance between an atom of the substrate and one of the film.", "interface_dipole_eV": "How far joining raises the film's levels against the substrate's, from where a common vacuum level puts them.", "standard_errors": "Rough allowances for tied endings, a field in a slab, charge in r²SCAN's bands or a semimetal's gap on the k-mesh. They aren't statistical, and leave out the method's own error."}, "search": ["the learned potential PET-MAD, with D3's dispersion, relaxed 32 placings, and has a work of separation of 0.72 J/m² for this one", "InSe ends, before relaxing and in one cell of its face, in Se, In at 1.3 Å", "CaMg₂N₂ ends, before relaxing and in one cell of its face, in Mg, N at 0.6 Å, Ca at 2.2 Å"], "other_endings": [], "bonding": "shortest distance across 2.97 Å (Mg–Se, the film's atom first); contacts within 1.17 times their covalent radii and 0.7 Å of both atoms' shortest: Mg–Se 7.1 per nm² at 2.97–3.02 Å", "structure": {"cell_A": [[0.0, 6.966, 0.0], [-6.033, -3.483, 0.0], [0.0, 0.0, 56.0]], "symbols": "Se In In Se Se In In Se Se In In Se Se In In Se Se In In Se Se In In Se Se In In Se Se In In Se Se In In Se Mg N Ca N Mg Mg N Ca N Mg Mg N Ca N Mg Mg N Ca N Mg Mg N Ca N Mg Mg N Ca N Mg Mg N Ca N Mg Mg N Ca N Mg Mg N Ca N Mg Mg N Ca N Mg Mg N Ca N Mg Mg N Ca N Mg", "substrate_atoms": 36, "positions_from_the_learned_potential_A": [[-2.01, 3.49, 7.21], [-4.02, 2.33, 8.48], [-4.02, 2.32, 11.28], [-0.0, 0.0, 12.55], [-4.02, 2.32, 15.65], [-2.01, 1.16, 16.92], [-2.01, 1.16, 19.71], [-4.02, 2.32, 20.98], [-2.01, 1.16, 24.08], [-4.02, -0.0, 25.33], [-6.0, 3.45, 28.14], [-2.0, 1.12, 29.47], [-4.02, 0.01, 7.21], [-6.03, -1.15, 8.48], [-0.0, 2.32, 11.28], [-2.01, 3.48, 12.55], [-0.0, 2.32, 15.65], [-4.02, -2.32, 16.92], [-4.02, -2.32, 19.71], [0.0, 2.32, 20.98], [-4.02, -2.32, 24.08], [-0.0, -0.0, 25.33], [-1.99, 3.44, 28.14], [-4.0, 4.6, 29.49], [-6.03, -3.48, 7.21], [-2.01, -1.15, 8.48], [-2.01, -1.16, 11.28], [-4.02, 0.0, 12.55], [-2.01, -1.16, 15.65], [-6.03, 1.16, 16.92], [0.0, 4.64, 19.71], [-2.01, -1.16, 20.98], [-0.0, 4.64, 24.08], [-2.01, 3.49, 25.34], [-4.02, -0.03, 28.14], [-6.02, 1.13, 29.49], [-1.0, 3.94, 48.79], [-2.0, 5.68, 48.19], [-3.0, 3.94, 46.58], [-1.0, 3.93, 44.95], [-2.01, 5.68, 44.4], [-1.0, 3.94, 42.69], [-2.01, 5.68, 42.12], [-3.01, 3.94, 40.5], [-1.0, 3.93, 38.87], [-2.01, 5.68, 38.3], [-1.0, 3.93, 36.58], [-2.01, 5.68, 36.07], [-3.01, 3.93, 34.39], [-1.02, 3.92, 32.86], [-2.01, 5.68, 32.2], [-1.0, 0.45, 48.79], [-2.0, 2.19, 48.19], [-3.0, 0.45, 46.58], [-1.0, 0.45, 44.95], [-2.01, 2.19, 44.4], [-1.0, 0.45, 42.69], [-2.01, 2.19, 42.12], [-3.01, 0.45, 40.5], [-1.0, 0.45, 38.87], [-2.01, 2.19, 38.3], [-1.0, 0.45, 36.58], [-2.01, 2.19, 36.08], [-3.02, 0.45, 34.39], [-0.98, 0.44, 32.86], [-2.01, 2.17, 32.17], [-4.01, 2.19, 48.79], [-5.02, 3.94, 48.19], [-6.02, 2.2, 46.58], [-4.02, 2.19, 44.95], [-5.02, 3.93, 44.4], [-4.02, 2.19, 42.69], [-5.02, 3.94, 42.12], [-6.03, 2.19, 40.5], [-4.02, 2.19, 38.87], [-5.02, 3.93, 38.3], [-4.02, 2.19, 36.59], [-5.02, 3.93, 36.08], [-6.03, 2.2, 34.39], [-4.02, 2.2, 32.84], [-5.0, 3.95, 32.17], [-4.01, -1.29, 48.79], [-5.02, 0.45, 48.19], [-6.02, -1.29, 46.58], [-4.02, -1.29, 44.95], [-5.02, 0.45, 44.4], [-4.02, -1.29, 42.69], [-5.02, 0.45, 42.12], [-6.03, -1.29, 40.5], [-4.02, -1.29, 38.87], [-5.02, 0.45, 38.3], [-4.02, -1.29, 36.58], [-5.02, 0.45, 36.08], [-6.03, -1.29, 34.38], [-4.02, -1.27, 32.87], [-5.05, 0.47, 32.17]], "relaxed_positions_A": [[-2.01, 3.49, 7.21], [-4.02, 2.33, 8.48], [-4.02, 2.32, 11.28], [0.0, 0.0, 12.55], [-4.02, 2.32, 15.65], [-2.01, 1.16, 16.92], [-2.01, 1.16, 19.71], [-4.02, 2.32, 20.98], [-2.01, 1.16, 24.08], [-4.02, -0.0, 25.34], [-6.0, 3.46, 28.12], [-2.0, 1.15, 29.43], [-4.02, 0.01, 7.21], [-6.03, -1.15, 8.48], [0.0, 2.32, 11.28], [-2.01, 3.48, 12.55], [0.0, 2.32, 15.65], [-4.02, -2.32, 16.92], [-4.02, -2.32, 19.71], [0.0, 2.32, 20.98], [-4.02, -2.32, 24.08], [-0.0, -0.0, 25.33], [-2.02, 3.46, 28.12], [-4.02, 4.63, 29.44], [-6.03, -3.48, 7.21], [-2.01, -1.15, 8.48], [-2.01, -1.16, 11.28], [-4.02, 0.0, 12.55], [-2.01, -1.16, 15.65], [-6.03, 1.16, 16.92], [0.0, 4.64, 19.71], [-2.01, -1.16, 20.98], [0.0, 4.64, 24.08], [-2.01, 3.49, 25.33], [-4.03, 0.0, 28.13], [-6.04, 1.15, 29.44], [-1.0, 3.94, 48.83], [-2.01, 5.68, 48.23], [-3.01, 3.94, 46.62], [-1.0, 3.94, 44.98], [-2.01, 5.68, 44.43], [-1.0, 3.94, 42.73], [-2.01, 5.68, 42.16], [-3.01, 3.94, 40.53], [-1.0, 3.94, 38.91], [-2.01, 5.68, 38.34], [-1.0, 3.94, 36.62], [-2.01, 5.68, 36.07], [-3.01, 3.93, 34.43], [-1.02, 3.93, 32.87], [-2.01, 5.68, 32.23], [-1.0, 0.46, 48.83], [-2.01, 2.2, 48.23], [-3.01, 0.46, 46.62], [-1.0, 0.45, 44.98], [-2.01, 2.19, 44.43], [-1.0, 0.45, 42.73], [-2.01, 2.2, 42.16], [-3.01, 0.45, 40.53], [-1.0, 0.45, 38.91], [-2.01, 2.2, 38.34], [-1.0, 0.45, 36.62], [-2.01, 2.2, 36.07], [-3.02, 0.46, 34.43], [-0.99, 0.44, 32.87], [-2.01, 2.18, 32.21], [-4.02, 2.2, 48.83], [-5.02, 3.94, 48.23], [-6.02, 2.2, 46.62], [-4.02, 2.19, 44.98], [-5.02, 3.94, 44.43], [-4.02, 2.2, 42.73], [-5.03, 3.94, 42.16], [-6.03, 2.2, 40.53], [-4.02, 2.2, 38.91], [-5.03, 3.94, 38.34], [-4.02, 2.2, 36.63], [-5.03, 3.94, 36.07], [-6.03, 2.2, 34.44], [-4.02, 2.2, 32.86], [-5.01, 3.95, 32.21], [-4.02, -1.29, 48.83], [-5.02, 0.45, 48.23], [-6.02, -1.28, 46.62], [-4.02, -1.29, 44.98], [-5.02, 0.45, 44.43], [-4.02, -1.29, 42.73], [-5.03, 0.45, 42.16], [-6.03, -1.29, 40.53], [-4.02, -1.29, 38.91], [-5.03, 0.45, 38.34], [-4.02, -1.29, 36.62], [-5.03, 0.46, 36.07], [-6.03, -1.29, 34.42], [-4.02, -1.27, 32.87], [-5.04, 0.47, 32.21]], "largest_force_eV_per_A": 0.011}, "notes_on_the_results": {"warnings": ["The slab of InSe carries a field, by which its levels are put 0.16 eV lower at the interface than in its middle. The values are less sure for that.", "In r²SCAN's narrower gaps the two crystals' bands overlap, so charge that passes between them may make the offsets too small."]}, "run_times": ["structure search with the learned potential PET-MAD and D3 (96 atoms): 83 s on 16 vCPUs (AMD EPYC).", "r²SCAN+rVV10 potentials and edges of a bulk crystal in our DFT code, 2 runs (4 to 5 atoms): 5 to 8 s each on 16 vCPUs (AMD EPYC, Intel Xeon).", "HSE06 band edges of a bulk crystal in our DFT code, 2 runs (4 to 5 atoms): 5 to 13 s each on 16 vCPUs (AMD EPYC).", "r²SCAN+rVV10 relaxation of a slab in our DFT code, 3 runs (36 to 96 atoms): 71 to 879 s each on 16 vCPUs (Intel Xeon).", "r²SCAN+rVV10 single point of a slab in our DFT code, 3 runs (36 to 96 atoms): 39 to 277 s each on 16 vCPUs (Intel Xeon)."]}